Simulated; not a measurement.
{"formula": "Pd4AlGe", "space_group": "Pmc2_1", "property": "plasma frequency and Fermi velocity", "method": {"name": "r²SCAN", "program": "The DFT code and BoltzTraP2 26.3.1", "known_error": "In our tests on 28 metals, its plasma frequencies missed the measured ones by 13% in the median and were mostly too high, most of all in the magnets Fe and FeSn, at 1.7 and 2.6 times the measured."}, "notes": ["BoltzTraP2 interpolated the bands from 520 irreducible k-points. The sums over the Fermi surface are at 300 K, without spin–orbit coupling. The plasma frequency is Drude's, unscreened. All electrons are taken to have one mean free path λ, which isn't calculated. Correlations that make electrons heavier are left out."], "structure": {"cell": {"a": 4.003, "b": 7.73, "c": 5.691}, "sites": [["Pd", "2a", 0, 0.0641, 0], ["Pd", "2a", 0, 0.3124, 0.3815], ["Pd", "2b", 0.5, 0.1854, 0.6936], ["Pd", "2b", 0.5, 0.4462, 0.0823], ["Al", "2a", 0, 0.3706, 0.8137], ["Ge", "2b", 0.5, 0.137, 0.2575]], "relaxed_in": "r²SCAN", "starting_structure": "a guess, made by putting other elements into another crystal's structure, and relaxing or resizing it with learned potentials"}, "values": {"plasma_frequency_eV": 3.58, "rms_fermi_velocity_1e5_m_per_s": 5.71, "resistivity_times_mean_free_path_1e-16_ohm_m2": 23.6, "lowest_plasma_frequency_eV": 2.58, "highest_plasma_frequency_eV": 4.44, "resistivity_times_mean_free_path_along_best_axis_1e-16_ohm_m2": 16.9, "resistivity_times_mean_free_path_along_worst_axis_1e-16_ohm_m2": 38.5}, "ground_state": {"method": "r²SCAN", "program": "dft", "energy_above_hull_meV_per_atom": 4, "magnetic_order": "none"}, "notes_on_the_results": {"notes": ["The plasma frequency is 4.44 eV along a, 3.47 along c and 2.58 along b, with a root mean square of 3.58. On their own k-mesh, these sums have 0.22 states per eV and atom at the Fermi level.", "The resistivity times λ is 16.9 × 10⁻¹⁶ Ω m² along a, 24.0 along c and 38.5 along b, with a harmonic mean of 23.6."]}, "run_times": {"this_property": ["r²SCAN single point with band energies, 5 runs (12 atoms, 240 k-points): from 13 s (bands at 84 k-points) to 36 s (bands at 320 k-points) on 16 vCPUs (AMD EPYC), summing to 2.4 min.", "BoltzTraP2, band interpolation and Boltzmann transport, 3 runs (12 atoms, 6 bands): from 5 s (84 irreducible k-points) to 5 s (520 irreducible k-points) on 4 vCPUs (AMD EPYC), summing to 15 s.", "Together these used 39 vCPU-minutes."]}}